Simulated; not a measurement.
{"reaction": "RuF5 + (CH3)2NNH2 → Ru(CH3N(CH3)NH)F4 + HF", "what": "Protolysis in the gas: the CH3N(CH3)NH of (CH3)2NNH2 takes the place of F on Ru, and that leaves with its H.", "about": "One reaction of two uncharged molecules in the gas. The first is a precursor for atomic layer or chemical vapour deposition, a fragment of one or the product of its earlier exchanges, and the other a co-reactant, etchant, by-product or radical that it may meet. Such reactions run where doses overlap, and are only analogues of those on a surface. The reaction was listed by rule, so the same pair may react faster in another way, and its molecules may never have been made. Each is taken as a monomer, though some, such as BH3 and many of Al's, dimerise. Formulas show which atoms are joined, and no multiple bonds.", "method": {"program": "PySCF 2.15.1, in Gaussian basis sets with density fitting. Elements beyond Kr have scalar-relativistic core potentials, and lighter ones no relativity.", "search": "The learned potential OrbMol-v2 searched each molecule's shapes, conformers and spins. It sought the path from random guesses with the bonds half made, and by drawing the free molecules together, and followed each saddle down on both sides. Isomers of one complex are taken to interconvert freely.", "structures": "The lowest few forms of each molecule and the lowest path's saddles were relaxed in ωB97X-D3(BJ), in def2-TZVP with def2-SVP on C and H. So were that path's intermediates, and the reactants' complex and the deepest one where the potential binds them by over 34 kJ/mol, in one whole spin. That functional also gave the harmonic vibrations (by finite differences), the dipoles, the Mayer bond orders and the Hirshfeld charges, whose free atoms are spherical, spin-restricted Hartree–Fock ones.", "energies": "Single points on those structures in def2-TZVPD, with no counterpoise correction. ωB97M-V is the main method, and each molecule has the spin that is lowest in it. Open shells are unrestricted, and so is a singlet saddle, pair's complex or molecule with a partly filled d shell, where ωB97X-D3(BJ) finds that lower. Those states were tested for stability only in that functional, from which the others start. The d⁰ molecules of Cr, Ru and Os were tested too, unless a doubt says otherwise, but are taken as open shells only where all four functionals prefer that by 8 kJ/mol or more, since exact exchange favours it. Other singlet molecules are restricted and untested. r²SCAN has no exact exchange, and usually puts barriers too low. Spin–orbit coupling is left out, but for the levels of free O, OH and halogen atoms, which are from separate first-order PBE0 runs in our DFT code.", "thermal_terms": "Ideal gases at 1 bar, of rigid rotors with unscaled harmonic vibrations, each in one conformer. The entropy of modes under about 100 cm⁻¹ is damped by Grimme's formula. All the methods share these terms.", "rates": "Transition-state theory from the free reactants over each saddle, with Eckart's tunnelling. That is in series with their meeting, as hard spheres 5 Å across, and with the products' parting, by detailed balance with such a meeting (or for a single product, with its falling apart at kT/h). They're forward rates, in the limit of high pressure, with any complex in a steady state. An error of 10 kJ/mol changes one eightfold at 300 °C. The shared entropies' error can be tenfold too, and isn't in the spread."}, "known_errors": ["Against measurements on small molecules, ωB97M-V missed three of our five marks. Its reaction enthalpies are off by 7 kJ/mol on average (8%) in 27 cases with no transition metal, which passed, and by 20 (24%) in 14 with one, which missed. Its 16 rates of abstraction are off threefold on average, which passed. Its 12 other rates are off twentyfold, and their changes between like cases by 106%, which missed. The worst are its only two of transition metals: Ti(NMe2)4 with NH3 is ten million times too slow, for no known reason, and Fe(CO)4 with H2, which changes spin, 20,000 times too fast. Its 20 activation energies are off by 7 kJ/mol (42%), which missed. In that order CCSD(T), which lacks that Ti case, is off by 6%, 16%, elevenfold, eightfold and 21%. Four more cases have no calculated rate. Nearly all the rates are of silanes and germanes, and none is of Mo, W, Ru, Rh or Ir, nor of an exchange between centres, a silylation, an addition to an oxo or a transfer of O.", "In 47 random cases with a rate, most of them small, a separate search from other random starts gave one over ten times higher in 1 (2%), by 300,000 times, and over ten times lower in 2.", "DFT refines only the potential's lowest saddle for a stage, unless that fails. "], "molecules": {"RuF5": {"spin": "quartet", "reacting_bonds": ["Ru–F 1.83 Å, order 0.89"], "charges_e": ["Ru +1.02"], "dipole_D": 0.68, "symmetry_number": 4}, "(CH3)2NNH2": {"spin": "singlet", "reacting_bonds": ["H–N 1.01 Å, order 0.99"], "dipole_D": 1.7, "symmetry_number": 1}, "Ru(CH3N(CH3)NH)F4": {"spin": "doublet", "other_spins_over_it_kJ_mol": {"quartet, as one determinant that mixes spins (⟨S²⟩ is 4.14 in ωB97M-V), so the pure spin's gap can be far from this": {"ωB97M-V": 10.4, "PW6B95-D3(BJ)": 13.5, "PBE0-D3(BJ)": 6.8, "r²SCAN-D4": -8.1}}, "reacting_bonds": ["Ru–N 1.84 Å, order 1.03; summed over that group's 2 donor atoms, 1.12"], "charges_e": ["Ru +0.76"], "dipole_D": 9.82, "symmetry_number": 1}, "HF": {"spin": "singlet", "reacting_bonds": ["H–F 0.93 Å, order 0.97"], "dipole_D": 1.9, "symmetry_number": 1}}, "reaction_enthalpy_at_298_K_kJ_mol": {"ωB97M-V": -203.2, "PW6B95-D3(BJ)": -208.7, "PBE0-D3(BJ)": -194.8, "r²SCAN-D4": -158.5, "range": "50.2 kJ/mol, 26% of their mean size", "signs": "agree"}, "of_which_zero_point_kJ_mol": -8.0, "reaction_entropy_at_298_K_J_mol_K": -21.6, "ωB97M-V_reaction_free_energy_at_1_bar_kJ_mol": {"100 °C": -194.3, "200 °C": -191.2, "300 °C": -188.2, "400 °C": -185.2}, "paths": [{"whole_spin": "doublet", "tries": 176, "path": "The lowest found. A lower one may exist.", "stages": [{"saddle_between": "the reactants' complex and the products' complex, by descents on the potential, whose saddle is like this one", "imaginary_mode_cm-1": "822i", "enthalpy_over_the_free_reactants_at_298_K_kJ_mol": {"ωB97M-V": -156.1, "PW6B95-D3(BJ)": -156.9, "PBE0-D3(BJ)": -143.5, "r²SCAN-D4": -137.8, "range": "19.1 kJ/mol, 13% of their mean size", "signs": "agree"}, "of_which_zero_point_kJ_mol": 0.9, "entropy_at_298_K_J_mol_K": -205.3, "parting": ["Ru–F 2.06 Å, order 0.49", "H–N 1.17 Å, order 0.59"], "forming": ["Ru–N 2.01 Å, order 0.71; summed over that group's 2 donor atoms, 1.26", "H–F 1.29 Å, order 0.35"], "charge_on_the_first_reactants_atoms_e": -0.64, "spin_on_them": 1.1, "structure_Å": "Ru 0.00 0.00 0.00; F -0.77 -0.35 1.64; F -1.51 0.97 -0.51; F 0.71 1.53 0.87; F -0.79 -1.60 -0.58; F 1.72 -1.07 0.41; C 0.85 -1.22 -2.66; H -0.11 -1.65 -2.96; H 1.49 -1.04 -3.53; H 1.32 -1.89 -1.94; N 0.57 0.08 -2.01; C -0.10 1.08 -2.86; H -1.09 0.67 -3.12; H -0.26 1.99 -2.28; H 0.50 1.26 -3.76; N 1.54 0.54 -1.18; H 2.08 -0.26 -0.53; H 1.69 1.55 -1.16"}]}, {"whole_spin": "quartet", "tries": 152, "path": "The lowest found. A lower one may exist.", "stages": [{"saddle_between": "the reactants' complex and the products' complex, by descents on the potential, whose saddle is like this one", "imaginary_mode_cm-1": "551i", "enthalpy_over_the_free_reactants_at_298_K_kJ_mol": {"ωB97M-V": -154.1, "PW6B95-D3(BJ)": -150.0, "PBE0-D3(BJ)": -142.4, "r²SCAN-D4": -142.5, "range": "11.7 kJ/mol, 8% of their mean size", "signs": "agree"}, "of_which_zero_point_kJ_mol": -7.8, "entropy_at_298_K_J_mol_K": -164.0, "parting": ["Ru–F 2.06 Å, order 0.45", "H–N 1.18 Å, order 0.58"], "forming": ["Ru–N 2.29 Å, order 0.36; summed over that group's 2 donor atoms, 0.40", "H–F 1.28 Å, order 0.38"], "charge_on_the_first_reactants_atoms_e": -0.71, "spin_on_them": 2.12, "structure_Å": "Ru 0.00 0.00 0.00; F -1.71 0.56 -0.49; F -0.62 -0.44 1.72; F 0.67 0.88 -1.74; F 1.77 -0.12 0.54; F -0.19 -1.74 -0.60; C -1.49 3.37 -0.44; H -1.11 3.14 -1.44; H -1.67 4.45 -0.34; H -2.42 2.81 -0.27; N -0.50 2.98 0.56; C -0.83 3.02 1.97; H -1.30 2.06 2.25; H 0.09 3.16 2.56; H -1.52 3.85 2.16; N 0.51 2.22 0.18; H 0.69 1.87 -0.93; H 1.27 2.17 0.86"}], "lowest_complexes_found": [{"what": "the reactants' complex", "enthalpy_over_the_free_reactants_at_298_K_kJ_mol": {"ωB97M-V": -190.7, "PW6B95-D3(BJ)": -179.9, "PBE0-D3(BJ)": -176.3, "r²SCAN-D4": -157.0, "range": "33.7 kJ/mol, 19% of their mean size", "signs": "agree"}, "entropy_at_298_K_J_mol_K": -132.8, "parting": ["Ru–F 2.07 Å, order 0.50", "H–N 1.04 Å, order 0.88"], "forming": ["Ru–N 3.48 Å, order 0.00", "H–F 1.63 Å, order 0.13"], "charge_on_the_first_reactants_atoms_e": -0.67, "spin_on_them": 3.98}]}], "rates": {"whole_spin": "quartet", "°C": [100, 200, 300, 400], "log10_rate_constant_cm3_per_molecule_and_s": {"ωB97M-V": [-9.5, -9.4, -9.4, -9.4], "PW6B95-D3(BJ)": [-9.5, -9.4, -9.4, -9.4], "PBE0-D3(BJ)": [-9.5, -9.4, -9.4, -9.4], "r²SCAN-D4": [-9.5, -9.4, -9.4, -9.4], "range": [0.0, 0.0, 0.0, 0.0]}, "ωB97M-V_log10_chance_per_collision": [0.0, 0.0, 0.0, 0.0], "ωB97M-V_limited_at_300_°C_by": "the reactants' meeting, so this is only a ceiling, and the need to line up can make the real rate far lower", "ωB97M-V_tunnelling_factor_at_the_highest_saddle": [1.0, 1.0, 1.0, 1.0]}, "doubts": ["Some of these results are doubtful; see the notes after them."], "notes_on_the_results": {"doubts": ["Ru(CH3N(CH3)NH)F4 mixes spins (⟨S²⟩ is 1.30 in ωB97M-V, for 0.75), so one determinant describes it poorly, and nothing was projected out.", "Ru(CH3N(CH3)NH)F4 is lower as a quartet in r²SCAN-D4 (8 kJ/mol), but every method's values are for the doublet.", "A complex mixes spins (⟨S²⟩ is 4.76 in ωB97M-V, for 3.75), so one determinant describes it poorly, and nothing was projected out.", "The rate is the quartet path's, which the products in their lowest spins can reach only by a change of spin. That crossing wasn't calculated, and can make it far slower, unless they can first form in that spin at little cost.", "Its highest saddle lies below the free reactants in electronic energy, where transition-state theory overstates the rate. No barrier was sought on the way into the complex before it."]}, "run_times": ["search over shapes, conformers and spins, with the learned potential OrbMol-v2, 4 runs (2 to 16 atoms): 12 to 154 s each on 4 vCPUs (AMD EPYC, Intel Xeon).", "ωB97X-D3(BJ) relaxations and vibrations, and single points in four functionals, in PySCF (6 atoms): 4,537 s on 16 vCPUs (AMD EPYC).", "ωB97X-D3(BJ) relaxations and vibrations, and single points in four functionals, in PySCF, 2 runs (2 to 12 atoms): 10 to 291 s each on 4 vCPUs (AMD EPYC).", "ωB97X-D3(BJ) relaxations and vibrations, and single points in four functionals, in PySCF (16 atoms): 6,908 s on 8 vCPUs (AMD EPYC).", "search for a reaction's path, with the learned potential OrbMol-v2, 4 runs (18 atoms): 297 to 837 s each on 16 vCPUs (AMD EPYC, Intel Xeon).", "ωB97X-D3(BJ) saddle search and vibrations, and single points in four functionals, in PySCF, 2 runs (18 atoms): 2,220 to 2,441 s each on 16 vCPUs (AMD EPYC).", "ωB97X-D3(BJ) relaxation of a complex, its vibrations, and single points in four functionals, in PySCF (18 atoms): 2,470 s on 16 vCPUs (AMD EPYC)."]}